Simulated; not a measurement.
{"property": "how strain changes a point defect's energies", "host": "β-Ga2O3", "formula": "Ga2O3", "defect": "Zn on a site of Ga paired with an interstitial Li", "symbol": "Zn_Ga–Li_i", "method": "Plane-wave PAW DFT, in a supercell of 170 sites with one k-point away from Γ, Gaussian smearing of 0.01 eV and no symmetry, at 0 K and without vibrations, dispersion or spin–orbit coupling. Each charge starts from its own lowest site, structure and spin, which a search of many sites, rebonded shapes and random moves had found in r²SCAN and HSE06, without strain and with an older build. HSE06 relaxed the atoms to 0.005 eV/Å without strain, and to 0.01 at each strain of the series. DD-r²SCAN and r²SCAN each moved the atoms again, without strain. Each method has its own lattice and elastic constants, and its cutoff's middle is 510 eV in HSE06, 570 eV in DD-r²SCAN and 570 eV in r²SCAN. DD-r²SCAN is a dielectric-dependent global hybrid on r²SCAN, whose 26.5% of exact exchange is the inverse of r²SCAN's optical permittivity. G₀W₀ gives only the slope of the host's gap, on r²SCAN's orbitals and lattice and among 4×2×2 k-points, and warned that its gap or screening isn't converged. Each relaxed cell was searched for lower electronic states, with an open shell's net spin held. A strained one starts from the unstrained structure and magnetic order, so another form may come lower under strain. Dipoles come from the stress less the perfect supercell's, averaged over the defect's own symmetry. Charged formation energies have Kumagai and Oba's correction, with r²SCAN's static permittivity and its slope in the strain. Their dipoles take the band edge's own slope, in place of the program's estimated offset.", "known_error": "Against measurements, and as a share of their mean size, HSE06 missed the volumes of 12 dopants in Si, Ge, GaAs and diamond by 20% on average, the pressure shifts of 16 levels in Si, Ge, GaAs and InP by 19%, and the traceless dipoles of 6 defects in Si and diamond by 26%, with every clear sign right. Most of those levels' shifts are largely the band's own. No other host was checked, and so no oxide or nitride.", "definitions": "Strain and stress are positive in tension. The conventional cell's a lies along x and its b in the plane of x and y, and tensors are listed as xx, yy, zz, yz, xz and xy. The elastic dipole is minus the formation energy's slope in the strain, with the atoms' chemical potentials fixed. The relaxation volume is that energy's slope in the pressure, where 1 Å³ is 6.24 meV/GPa. It's the crystal's change of volume at a fixed number of sites. An atom's listed neighbours are only its nearest, and may leave out bonds that are over about a tenth longer. A charged defect's values depend on where its electrons go, and have the Fermi level tied to the valence band's top unless they name the conduction band. Where a strain splits either edge, dipoles and slopes take its mean, while the series takes the highest valence state and the lowest conduction one. Under biaxial strain the crystal is a film on the named plane with a free face, and under uniaxial stress a bar along the named direction with free sides, both by linear elasticity. The values hold only for the printed form and its copies under the host's symmetry. Any form on an unlike site or along an unlike bond wasn't strained, though it can lie close in energy and have slopes of the other sign.", "notes": ["All the methods share a supercell and k-point that needn't have the host's symmetry. Where an unpaired electron has nearly equal orbitals to choose from, that can pick one or turn the dipole."], "host_crystal": {"space_group": "C2/m", "a_b_c_Å": {"HSE06": [12.279, 3.042, 5.808], "DD-r²SCAN": [12.163, 3.017, 5.77], "r²SCAN": [12.256, 3.04, 5.809]}, "β_in_HSE06_degrees": 103.8, "volume_per_atom_Å3": {"HSE06": 10.53, "DD-r²SCAN": 10.28, "r²SCAN": 10.51}, "bulk_modulus_GPa": {"HSE06": 181, "DD-r²SCAN": 197, "r²SCAN": 181}, "elastic_constants_in_HSE06_GPa": {"C11": 246, "C12": 127, "C13": 135, "C15": -19, "C22": 357, "C23": 81, "C25": 14, "C33": 358, "C35": 8, "C44": 52, "C46": 18, "C55": 76, "C66": 99}, "band_gap_eV": {"HSE06": 4.19, "DD-r²SCAN": 5.74, "r²SCAN": 3.02}, "gap_under_pressure_meV_per_GPa": {"HSE06": 46.3, "DD-r²SCAN": 44.7, "r²SCAN": 45.0, "G₀W₀": 53.8}, "dipole_to_add_per_unit_charge_for_the_conduction_band_in_HSE06_eV": [8.4, 7.8, 9.0, 0.0, -0.6, 0.0]}, "states": [{"charge": 2, "net_spin_μB": 2, "structure_in_HSE06": {"point_group_within_0.04_Å": "m", "in_words": "One Zn lies between the sites, with 2 O at 1.80 to 1.87 Å, 2 O at 2.07 to 2.08 Å, 1 Ga at 2.49 Å and 1 Li at 2.51 Å. One Li lies between the sites, with 4 O at 1.87 to 1.97 Å, 1 Zn at 2.51 Å and 1 Ga at 2.52 Å. A site of Ga, which in the perfect crystal has 4 neighbours at a mean 1.84 Å, is empty, with 3 O at 1.88 to 1.92 Å and 1 O at 2.08 Å from its middle. The host's other largest moves are Ga by 0.38 Å. The largest moments, in μB, are 0.74 on O and 0.74 on O.", "nearest_atoms_Å": ["Zn 1.31 0.01 0.11", "Li -1.20 -0.01 0.24", "O 0.17 0.00 1.51", "O -1.11 -1.58 -0.78", "O 1.43 0.00 -1.76", "O -1.11 1.58 -0.77", "O -3.17 0.00 0.18", "O 2.79 1.45 0.20", "O 2.80 -1.44 0.19", "Ga 3.40 -0.01 -1.24", "Ga -2.97 0.00 2.03"]}, "Bader_charges_and_volumes_in_HSE06": "Zn +1.29 e and 10.0 Å³; Li +0.88 e and 2.6 Å³; the perfect host's Ga +2.01 e and 7.7 Å³; the perfect host's O -1.34 e and 12.4 Å³", "elastic_dipole_eV": {"HSE06": [21.3, 9.1, 9.4, 0.0, -1.5, 0.0], "DD-r²SCAN": [21.7, 8.5, 12.7, 0.0, -1.9, 0.0], "r²SCAN": [19.6, 8.5, 9.2, 0.0, -1.7, 0.0]}, "relaxation_volume_Å3": {"HSE06": 12.8, "DD-r²SCAN": 12.5, "r²SCAN": 12.0}, "relaxation_volume_with_the_Fermi_level_at_the_conduction_band_Å3": {"HSE06": 27.7, "DD-r²SCAN": 26.8, "r²SCAN": 26.4}, "slopes_of_the_formation_energy": {"meV_per_%_of_biaxial_strain": {"(0 0 1)": {"HSE06": -245, "DD-r²SCAN": -219, "r²SCAN": -220}}, "meV_per_%_of_strain_under_uniaxial_stress": {"[1 0 0]": {"HSE06": -151, "DD-r²SCAN": -145, "r²SCAN": -135}}}}, {"charge": 1, "net_spin_μB": 1, "structure_in_HSE06": {"point_group_within_0.04_Å": "1", "in_words": "One Zn has 4 O at 1.85 to 2.02 Å and 1 Li at 2.28 Å, and lies 0.29 Å from a site of Ga, which in the perfect crystal has 4 neighbours at a mean 1.84 Å. One Li lies between the sites, with 3 O at 1.74 to 1.87 Å, 1 O at 2.12 Å, 1 Ga at 2.27 Å and 1 Zn at 2.28 Å. The host's other largest moves are O by 0.31 Å. The largest moments, in μB, are 0.58 on O and 0.32 on O.", "nearest_atoms_Å": ["Zn 1.04 0.04 0.47", "Li -1.03 -0.04 -0.48", "O 0.44 -0.02 -1.42", "O -2.17 -1.48 -0.23", "O -2.15 1.44 -0.23", "O 1.91 1.66 0.69", "O 1.82 -1.66 0.90", "O -0.63 -0.02 1.60", "Ga -2.64 -0.01 1.13", "O 1.27 -1.54 3.13"]}, "Bader_charges_and_volumes_in_HSE06": "Zn +1.32 e and 9.8 Å³; Li +0.87 e and 2.6 Å³", "elastic_dipole_eV": {"HSE06": [16.4, 8.8, 1.6, -0.4, 2.5, 0.5], "DD-r²SCAN": [17.3, 9.5, 2.6, -0.2, 2.6, 0.6], "r²SCAN": [15.0, 8.3, 2.3, -0.3, 2.3, 0.4]}, "relaxation_volume_Å3": {"HSE06": 9.1, "DD-r²SCAN": 9.1, "r²SCAN": 8.6}, "relaxation_volume_with_the_Fermi_level_at_the_conduction_band_Å3": {"HSE06": 16.5, "DD-r²SCAN": 16.2, "r²SCAN": 15.9}, "slopes_of_the_formation_energy": {"meV_per_%_of_biaxial_strain": {"(0 0 1)": {"HSE06": -246, "DD-r²SCAN": -256, "r²SCAN": -222}}, "meV_per_%_of_strain_under_uniaxial_stress": {"[1 0 0]": {"HSE06": -142, "DD-r²SCAN": -146, "r²SCAN": -126}}}}, {"charge": 0, "net_spin_μB": 0, "structure_in_HSE06": {"point_group_within_0.1_Å": "m", "in_words": "One Zn has 3 O at 1.91 to 2.03 Å, 2 O at 2.20 Å and 1 Li at 2.25 Å, and lies 0.36 Å from a site of Ga, which in the perfect crystal has 6 neighbours at a mean 2.00 Å. One Li lies between the sites, with 3 O at 1.80 to 1.83 Å, 1 O at 2.12 Å, 1 Zn at 2.25 Å and 1 Ga at 2.34 Å.", "nearest_atoms_Å": ["Zn -0.79 0.00 0.79", "Li 0.81 0.00 -0.79", "O 2.36 0.00 -1.72", "O -0.18 1.54 -0.65", "O -0.17 -1.54 -0.65", "O -2.60 0.00 0.19", "O -0.66 -1.61 2.03", "O -0.66 1.61 2.02", "O 1.48 0.00 1.21", "Ga 2.98 0.01 0.08"]}, "Bader_charges_and_volumes_in_HSE06": "Zn +1.37 e and 8.4 Å³; Li +0.87 e and 2.6 Å³", "elastic_dipole_eV": {"HSE06": [14.1, 7.8, 4.8, 0.0, 3.0, 0.0], "DD-r²SCAN": [15.0, 8.7, 5.1, 0.0, 3.1, 0.0], "r²SCAN": [14.3, 8.0, 4.8, 0.0, 2.9, 0.0]}, "relaxation_volume_Å3": {"HSE06": 8.7, "DD-r²SCAN": 8.6, "r²SCAN": 8.9}, "slopes_of_the_formation_energy": {"meV_per_%_of_biaxial_strain": {"(0 0 1)": {"HSE06": -194, "DD-r²SCAN": -210, "r²SCAN": -197}}, "meV_per_%_of_strain_under_uniaxial_stress": {"[1 0 0]": {"HSE06": -113, "DD-r²SCAN": -120, "r²SCAN": -114}}}}], "levels": [{"transition": "(+2/+1)", "notes": ["In r²SCAN it lies outside the gap."], "above_the_valence_band_eV": {"HSE06": 0.38, "DD-r²SCAN": 1.14, "r²SCAN": -0.41}, "growth_of_its_distance_from_the_valence_band_meV_per_GPa": {"HSE06": -24, "DD-r²SCAN": -21, "r²SCAN": -21}, "growth_of_its_distance_from_the_conduction_band_meV_per_GPa": {"HSE06": 70, "DD-r²SCAN": 66, "r²SCAN": 66}}, {"transition": "(+1/0)", "notes": ["These charges' lowest forms are different centres, on unlike sites. So this level and its shifts hold only if the defect can move from one to the other.", "In r²SCAN it lies outside the gap."], "above_the_valence_band_eV": {"HSE06": 0.53, "DD-r²SCAN": 1.17, "r²SCAN": -0.08}, "growth_of_its_distance_from_the_valence_band_meV_per_GPa": {"HSE06": -2, "DD-r²SCAN": -3, "r²SCAN": 2}, "growth_of_its_distance_from_the_conduction_band_meV_per_GPa": {"HSE06": 48, "DD-r²SCAN": 48, "r²SCAN": 44}}], "agreement_of_the_methods": "Each of the defect's volumes and slopes has 3 methods. Of the 14 that aren't close to zero, they agree on every sign, and their range is a median 7% of the largest size. They agree on the order of the charges' volumes.", "series_in_HSE06": {"hydrostatic_pressure": {"volume_change_%": [-1.5, 0.0, 1.5], "pressure_GPa": [2.8, 0.0, -2.63], "band_gap_eV": [4.316, 4.19, 4.065], "charge_+2": {"change_in_formation_energy_meV": [218, 0, -213], "the_same_at_the_conduction_band_meV": [469, 0, -463], "mean_distance_from_Zn_to_its_2_nearest_O_Å": [1.828, 1.839, 1.851], "mean_distance_from_Li_to_its_4_nearest_O_Å": [1.891, 1.9, 1.91]}, "charge_+1": {"change_in_formation_energy_meV": [156, 0, -149], "the_same_at_the_conduction_band_meV": [282, 0, -274], "mean_distance_from_Zn_to_its_4_nearest_O_Å": [1.933, 1.943, 1.953], "mean_distance_from_Li_to_its_3_nearest_O_Å": [1.81, 1.823, 1.837]}, "charge_0": {"change_in_formation_energy_meV": [151, 0, -145], "mean_distance_from_Zn_to_its_3_nearest_O_Å": [1.983, 1.992, 2.0], "mean_distance_from_Li_to_its_3_nearest_O_Å": [1.807, 1.821, 1.834]}, "(+2/+1)_above_the_valence_band_eV": [0.323, 0.384, 0.448], "(+1/0)_between_different_centres_above_the_valence_band_eV": [0.521, 0.526, 0.531]}, "biaxial_strain_on_(0 0 1)": {"strain_%": [-2.0, -1.0, 0.0, 1.0, 2.0], "stress_GPa": [-7.17, -3.62, 0.0, 3.62, 7.17], "volume_change_per_unit_strain": 1.39, "band_gap_eV": [4.386, 4.293, 4.19, 4.038, 3.861], "rise_of_the_valence_top_beyond_its_mean_slope_meV": [-2, -1, 0, 41, 98], "charge_+2": {"change_in_formation_energy_meV": [380, 219, 0, -173, -336], "the_same_at_the_conduction_band_meV": [772, 425, 0, -477, -994], "mean_distance_from_Zn_to_its_2_nearest_O_Å": [1.824, 1.83, 1.839, 1.847, 1.853], "mean_distance_from_Li_to_its_4_nearest_O_Å": [1.906, 1.9, 1.9, 1.909, 1.922]}, "charge_+1": {"change_in_formation_energy_meV": [508, 249, 0, -200, -377], "the_same_at_the_conduction_band_meV": [704, 352, 0, -352, -706], "mean_distance_from_Zn_to_its_4_nearest_O_Å": [1.926, 1.934, 1.943, 1.952, 1.961], "mean_distance_from_Li_to_its_3_nearest_O_Å": [1.787, 1.805, 1.823, 1.843, 1.862]}, "charge_0": {"change_in_formation_energy_meV": [413, 200, 0, -189, -370], "mean_distance_from_Zn_to_its_3_nearest_O_Å": [1.968, 1.98, 1.992, 2.003, 2.014], "mean_distance_from_Li_to_its_3_nearest_O_Å": [1.784, 1.802, 1.821, 1.84, 1.86]}, "(+2/+1)_above_the_valence_band_eV": [0.512, 0.414, 0.384, 0.357, 0.344], "(+1/0)_between_different_centres_above_the_valence_band_eV": [0.432, 0.477, 0.526, 0.537, 0.533], "notes": ["At -2%, the two levels of the charge +1 are in reverse order, so these forms give it no stable range there, though another of its centres might."]}, "uniaxial_stress_along_[1 0 0]": {"strain_%": [-1.0, 0.0, 1.0], "stress_GPa": [-1.6, 0.0, 1.59], "volume_change_per_unit_strain": 0.39, "band_gap_eV": [4.221, 4.19, 4.157], "charge_+2": {"change_in_formation_energy_meV": [144, 0, -146], "the_same_at_the_conduction_band_meV": [206, 0, -213], "mean_distance_from_Zn_to_its_2_nearest_O_Å": [1.838, 1.839, 1.84], "mean_distance_from_Li_to_its_4_nearest_O_Å": [1.897, 1.9, 1.904]}, "charge_+1": {"change_in_formation_energy_meV": [141, 0, -138], "the_same_at_the_conduction_band_meV": [172, 0, -171], "mean_distance_from_Zn_to_its_4_nearest_O_Å": [1.941, 1.943, 1.945], "mean_distance_from_Li_to_its_3_nearest_O_Å": [1.818, 1.823, 1.829]}, "charge_0": {"change_in_formation_energy_meV": [112, 0, -113], "mean_distance_from_Zn_to_its_3_nearest_O_Å": [1.988, 1.992, 1.995], "mean_distance_from_Li_to_its_3_nearest_O_Å": [1.815, 1.821, 1.827]}, "(+2/+1)_above_the_valence_band_eV": [0.381, 0.384, 0.393], "(+1/0)_between_different_centres_above_the_valence_band_eV": [0.497, 0.526, 0.551]}}, "run_times": ["HSE06 relaxation and search for lower states of the perfect supercell, in the DFT code (170 atoms): 29 s on one H200.", "HSE06 relaxation and search for lower states, in the DFT code, 3 runs (171 atoms): 31 to 41 s each on one H100.", "HSE06 relaxations and searches for lower states under strain of the perfect supercell, in the DFT code, 2 runs (170 atoms): 53 to 57 s each on one H200.", "HSE06 relaxations and searches for lower states under strain of the perfect supercell, in the DFT code (170 atoms): 91 s on one H100.", "HSE06 relaxations and searches for lower states under strain, in the DFT code, 3 runs (171 atoms): 190 to 255 s each on one H100.", "DD-r²SCAN relaxation and search for lower states of the perfect supercell, in the DFT code (170 atoms): 42 s on one H200.", "DD-r²SCAN relaxation and search for lower states, in the DFT code, 3 runs (171 atoms): 41 to 70 s each on one H100.", "r²SCAN relaxation and search for lower states of the perfect supercell, in the DFT code (170 atoms): 139 s on 8 vCPUs (AMD EPYC).", "r²SCAN relaxation and search for lower states, in the DFT code, 3 runs (171 atoms): 247 to 645 s each on 8 vCPUs (AMD EPYC 9755)."]}